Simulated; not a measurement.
{"formula": "FrAgPaSe3", "space_group": "Cmcm", "property": "effective masses", "method": {"name": "r²SCAN+rVV10 without spin–orbit coupling or phonons, as the bare bands' conductivity masses, averaged over each edge's carriers at 300 K", "program": "The DFT code and BoltzTraP2 26.3.1"}, "notes": ["A carrier's mass is the harmonic mean over directions.", "The distance to the next band is the least at one k-point, among the states within 0.1 eV of the edge.", "Spin–orbit coupling splits a degenerate valence top, and can make the holes' density-of-states mass lighter.", "The moments are held in their order, which a real crystal may have lost at 300 K. Another order, even of nearly the same energy, can halve or double a heavy mass.", "Values are capped at 50 mₑ. A heavier mass is only rough, and the interpolation's noise can make it far too light.", "In reality an actinide's 5f bands are much changed by spin–orbit coupling and by correlation, which are left out, so the figures for any edge that is made of them are only a rough guide.", "The remaining notes are on the crystal's structure and ground state.", "Nearly all the compounds of Fr from which the hull is built are copies of like elements' compounds, so a missing competing phase is likelier than usual.", "Few compounds of Pa have been made, so a missing competing phase is likelier than usual.", "A partly filled 5f shell has several states in r²SCAN, and a calculation can end in one that is up to 0.1 eV per atom above the lowest, with another gap and another ranking of the magnetic orders.", "r²SCAN puts the filled 5f levels of protactinium too high and the empty ones too low, so the real gap may be much wider than r²SCAN's.", "With spin–orbit coupling a gap in r²SCAN+rVV10 is usually too narrow, so it needn't be nearer the real one than the gap without.", "r²SCAN+rVV10 can choose the wrong magnetic order, or give one to a crystal that really has none."], "caution": "Some of these results are doubtful; see the notes after them.", "values": {"electron_mass_mₑ": 7.5, "electron_masses_by_direction_mₑ": {"along a": 3.2, "along c": 16, "along b": 36}, "electron_density_of_states_mass_mₑ": 11, "effective_density_of_conduction_states_at_300_K_per_cm3": 9.1e+20, "distance_to_the_next_conduction_band_of_its_spin_eV": 0.0, "hole_mass_mₑ": "over 50", "hole_masses_by_direction_mₑ": {"along a": "over 50", "along c": "over 50", "along b": "over 50"}, "hole_density_of_states_mass_mₑ": 25, "effective_density_of_valence_states_at_300_K_per_cm3": 3.1e+21, "distance_to_the_next_valence_band_of_its_spin_eV": 0.0}, "structure": {"cell": {"a": 4.285, "b": 15.914, "c": 10.982}, "sites": [["Fr", "4c", 0, 0.2553, 0.25], ["Ag", "4c", 0, 0.5416, 0.25], ["Pa", "4a", 0, 0, 0], ["Se", "4c", 0, 0.9422, 0.25], ["Se", "8f", 0, 0.3806, 0.5405]], "relaxed_in": "r²SCAN+rVV10", "starting_structure": "a guess, made by putting other elements into another crystal's structure, with its cell estimated from like compounds, by learned potentials and a fit to DFT's volumes"}, "ground_state": {"method": "r²SCAN+rVV10", "program": "dft", "energy_above_hull_meV_per_atom": 5, "magnetic_order": "antiferromagnetic"}, "notes_on_the_results": {"notes": ["Holes: 59 mₑ along a, 170 along c and 790 along b, with a harmonic mean of 120. Their density-of-states mass, with all bands and valleys, is 24.9 mₑ. Two bands of one spin meet at the edge, to within 5 meV.", "The gap of these bands, 0.86 eV, is well under HSE06's, 2.62, so their edges may be other states than the real ones, or have other shapes.", "The magnetic cell is twice as large as the crystal's primitive cell. That folds the bands, so the next band can be the same one, brought from another wavevector.", "The remaining notes are on the crystal's structure and ground state.", "The ground state's moments on protactinium are the spins alone, without the orbital moments that spin–orbit coupling brings. The real moments on protactinium, and their order, may be quite different, or they may vanish.", "The ground state's band edges weren't searched for again with spin–orbit coupling, so its gap with that may be too wide."], "on_the_method": {"known_error": "We have no test on magnets or on bands as narrow as its electrons' and holes', whose masses depend strongly on the functional, and whose real carriers often hop as small polarons."}}, "run_times": {"this_property": ["r²SCAN+rVV10 single point with band energies, 6 runs (24 atoms, 60 k-points, spin-polarised): from 2.6 min (bands at 2 k-points) to 14 min (bands at 320 k-points) on 16 vCPUs (Intel Xeon), summing to 52 min.", "BoltzTraP2, band interpolation and Boltzmann transport (24 atoms, 24 bands, 372 irreducible k-points): 5 s on 4 vCPUs (AMD EPYC).", "Together these used 14 vCPU-hours."]}}